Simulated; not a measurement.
{"property": "how strain changes a point defect's energies", "host": "crystalline InGaZnO4 with Ga and Zn ordered", "formula": "InGaZnO4", "defect": "N on a site of O paired with an interstitial H", "symbol": "N_O–H_i", "method": "Plane-wave PAW DFT, in a supercell of 168 sites with one k-point away from Γ, Gaussian smearing of 0.01 eV and no symmetry, at 0 K and without vibrations, dispersion or spin–orbit coupling. Each charge starts from its own lowest site, structure and spin, which a search of many sites, rebonded shapes and random moves had found in r²SCAN and HSE06, without strain and with an older build. HSE06 relaxed the atoms to 0.005 eV/Å without strain, and to 0.01 at each strain of the series. DD-r²SCAN and r²SCAN each moved the atoms again, without strain. Each method has its own lattice and elastic constants, and its cutoff's middle is 510 eV in HSE06, 570 eV in DD-r²SCAN and 570 eV in r²SCAN. DD-r²SCAN is a dielectric-dependent global hybrid on r²SCAN, whose 24.7% of exact exchange is the inverse of r²SCAN's optical permittivity. Each relaxed cell was searched for lower electronic states. A strained one starts from the unstrained structure and magnetic order, so another form may come lower under strain. Dipoles come from the stress less the perfect supercell's, averaged over the defect's own symmetry.", "known_error": "Against measurements, and as a share of their mean size, HSE06 missed the volumes of 12 dopants in Si, Ge, GaAs and diamond by 20% on average, the pressure shifts of 16 levels in Si, Ge, GaAs and InP by 19%, and the traceless dipoles of 6 defects in Si and diamond by 26%, with every clear sign right. Most of those levels' shifts are largely the band's own. No other host was checked, and so no oxide or nitride.", "definitions": "Strain and stress are positive in tension. The conventional cell's a lies along x and its b in the plane of x and y, and tensors are listed as xx, yy, zz, yz, xz and xy. The elastic dipole is minus the formation energy's slope in the strain, with the atoms' chemical potentials fixed. The relaxation volume is that energy's slope in the pressure, where 1 Å³ is 6.24 meV/GPa. It's the crystal's change of volume at a fixed number of sites. An atom's listed neighbours are only its nearest, and may leave out bonds that are over about a tenth longer. Under biaxial strain the crystal is a film on the named plane with a free face, and under uniaxial stress a bar along the named direction with free sides, both by linear elasticity. The values hold only for the printed form and its copies under the host's symmetry. Any form on an unlike site or along an unlike bond wasn't strained, though it can lie close in energy and have slopes of the other sign.", "notes": ["By the search it can also take the charge +5, at which it wasn't strained."], "host_crystal": {"space_group": "P2/m", "a_b_c_Å": {"HSE06": [5.751, 3.292, 8.862], "DD-r²SCAN": [5.718, 3.272, 8.774], "r²SCAN": [5.758, 3.296, 8.828]}, "β_in_HSE06_degrees": 103.1, "volume_per_atom_Å3": {"HSE06": 11.67, "DD-r²SCAN": 11.42, "r²SCAN": 11.65}, "bulk_modulus_GPa": {"HSE06": 171, "DD-r²SCAN": 189, "r²SCAN": 176}, "elastic_constants_in_HSE06_GPa": {"C11": 278, "C12": 146, "C13": 133, "C15": 8, "C22": 283, "C23": 132, "C25": -10, "C33": 206, "C35": 2, "C44": 73, "C46": -11, "C55": 71, "C66": 66}, "band_gap_eV": {"HSE06": 3.03, "DD-r²SCAN": 4.2, "r²SCAN": 1.79}, "gap_under_pressure_meV_per_GPa": {"HSE06": 23.1, "DD-r²SCAN": 23.0, "r²SCAN": 19.7}}, "states": [{"charge": 0, "net_spin_μB": 0, "structure_in_HSE06": {"point_group_within_0.1_Å": "m", "in_words": "One N has 1 H at 1.01 Å, 2 Ga at 1.92 Å and 1 Zn at 2.01 Å, and lies 0.16 Å from a site of O, which in the perfect crystal has 4 neighbours at a mean 2.04 Å. One H lies between the sites, with 1 N at 1.01 Å.", "nearest_atoms_Å": ["N 0.08 0.00 0.50", "H -0.08 0.00 -0.50", "Ga 1.03 1.66 0.46", "Ga 1.03 -1.66 0.47", "Zn -1.93 0.00 0.46"]}, "Bader_charges_and_volumes_in_HSE06": "N -1.50 e and 13.3 Å³; H +0.35 e and 2.1 Å³; the perfect host's Ga +1.99 e and 8.0 Å³; the perfect host's In +1.98 e and 11.6 Å³; the perfect host's O -1.33 e and 13.1 Å³; the perfect host's Zn +1.35 e and 9.8 Å³", "elastic_dipole_eV": {"HSE06": [3.7, 4.0, 6.3, 0.0, -0.9, 0.0], "DD-r²SCAN": [4.0, 4.3, 6.5, 0.0, -0.9, 0.0], "r²SCAN": [3.6, 3.9, 6.5, 0.0, -0.8, 0.0]}, "relaxation_volume_Å3": {"HSE06": 4.8, "DD-r²SCAN": 4.5, "r²SCAN": 4.6}, "slopes_of_the_formation_energy": {"meV_per_%_of_biaxial_strain": {"(0 0 1)": {"HSE06": 5, "DD-r²SCAN": -2, "r²SCAN": 5}}, "meV_per_%_of_strain_under_uniaxial_stress": {"[1 0 0]": {"HSE06": 3, "DD-r²SCAN": 0, "r²SCAN": 3}}}}], "agreement_of_the_methods": "Each of the defect's volumes and slopes has 3 methods. Of the 1 that aren't close to zero, they agree on every sign, and their range is a median 6% of the largest size. With r²SCAN in a supercell of 336 sites with its own shape and k-point, the relaxation volume of the charge 0 is 4.6 Å³ against 4.6, which differs by 0% of the host's volume per atom. Its dipole's components change by up to 0.0 eV and its principal values by 0.0, of at most 6.7.", "series_in_HSE06": {"hydrostatic_pressure": {"volume_change_%": [-1.5, 0.0, 1.5], "pressure_GPa": [2.68, 0.0, -2.45], "band_gap_eV": [3.092, 3.032, 2.974], "charge_0": {"change_in_formation_energy_meV": [78, 0, -76], "mean_distance_from_N_to_its_1_nearest_H_Å": [1.01, 1.011, 1.012], "mean_distance_from_H_to_its_1_nearest_N_Å": [1.01, 1.011, 1.012]}}, "biaxial_strain_on_(0 0 1)": {"strain_%": [-2.0, -1.0, 0.0, 1.0, 2.0], "stress_GPa": [-5.47, -2.64, 0.0, 2.47, 4.77], "volume_change_per_unit_strain": 0.71, "band_gap_eV": [3.303, 3.166, 3.032, 2.904, 2.783], "charge_0": {"change_in_formation_energy_meV": [14, 0, 0, 10, 28], "mean_distance_from_N_to_its_1_nearest_H_Å": [1.011, 1.011, 1.011, 1.011, 1.011], "mean_distance_from_H_to_its_1_nearest_N_Å": [1.011, 1.011, 1.011, 1.011, 1.011]}}, "uniaxial_stress_along_[1 0 0]": {"strain_%": [-1.0, 0.0, 1.0], "stress_GPa": [-1.73, 0.0, 1.7], "volume_change_per_unit_strain": 0.24, "band_gap_eV": [3.063, 3.032, 3.002], "charge_0": {"change_in_formation_energy_meV": [-2, 0, 3], "mean_distance_from_N_to_its_1_nearest_H_Å": [1.01, 1.011, 1.011], "mean_distance_from_H_to_its_1_nearest_N_Å": [1.01, 1.011, 1.011]}}}, "run_times": ["HSE06 relaxation and search for lower states of the perfect supercell, in the DFT code (168 atoms): 39 s on one H100.", "HSE06 relaxation and search for lower states, in the DFT code (169 atoms): 40 s on one H200.", "HSE06 relaxations and searches for lower states under strain of the perfect supercell, in the DFT code, 3 runs (168 atoms): 62 to 110 s each on one H200.", "HSE06 relaxations and searches for lower states under strain, in the DFT code (169 atoms): 203 s on one H200.", "DD-r²SCAN relaxation and search for lower states of the perfect supercell, in the DFT code (168 atoms): 48 s on one H200.", "DD-r²SCAN relaxation and search for lower states, in the DFT code (169 atoms): 55 s on one H200.", "r²SCAN relaxation and search for lower states of the perfect supercell, in the DFT code (168 atoms): 88 s on 16 vCPUs (AMD EPYC).", "r²SCAN relaxation and search for lower states, in the DFT code (169 atoms): 80 s on 16 vCPUs (AMD EPYC).", "r²SCAN relaxation and search for lower states of the perfect supercell, in the DFT code (336 atoms): 210 s on 32 vCPUs (AMD EPYC).", "r²SCAN relaxation and search for lower states, in the DFT code (337 atoms): 213 s on 32 vCPUs (AMD EPYC)."]}